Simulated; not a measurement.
{"property": "migration barrier, by several methods", "host": "InGaAs2", "host_structure": "ordered zinc-blende", "defect": "interstitial Cl", "charge": -1, "unpaired_electrons": 0, "definition": "The highest point of the lowest path that was found on which the guest can travel without end in at least one direction, counted from the defect's lowest form (a form is a relaxed local minimum), at a fixed charge and spin. As for diffusion in equilibrium, the path needn't pass through that form, though a guest that starts there has to get out of it first. The guest may take a host atom's site while that atom stays beside it (within 3.3 Å for the lowest form, unless the path has a lower one, and about 4.7 Å on the way, or 0.3 Å more in the larger cell). It leaves out the energy to form the defect, and any trapping at others. That path is r²SCAN's, for travel within the (0 0 1) plane. A rough first look in r²SCAN tried the charges +1 and −1. This one was taken as the usual ion. It needn't be the stable one at a given Fermi level.", "in_every_method": "The structures are r²SCAN's, in fixed supercells on the host's r²SCAN lattice, and the other methods' values are at those. A method shares the doubts of those that it builds on. There is no zero-point, thermal or spin–orbit term, and the two functionals have no added dispersion term. The values are for supercells with no spin polarisation, and a state with opposite moments on two parts of the defect can be lower. A charged cell has a uniform background, and no correction, which would nearly cancel in a barrier.", "check_against_measurements": "The measured barriers were of guests and vacancies, mostly in silicon, all under 2.1 eV, and none of a halogen. RPA+ and CCSD(T) came no nearer than r²SCAN. The search can miss a lower form or path, which no later method would mend, and a measured barrier can include trapping or be along a harder direction.", "methods": [{"method": "r²SCAN", "program": "dft", "how": "Plane-wave PAW DFT, on the host's r²SCAN lattice, with the supercell fixed and all atoms free. Forms were relaxed from many starts and joined by climbing-image elastic bands, in r²SCAN at 420 eV, in 64 sites with 2×2×2 k-points. The search then went on from its low forms and hops in 144 sites with one mean-value k-point. In all it took 93 relaxations and 48 bands in r²SCAN. r²SCAN's barrier is from single points on the deciding structures, at 520 eV with 2×2×2 k-points. Those runs were made earlier, and aren't among the times below.", "known_error": "It missed 20 measured barriers in covalent semiconductors by 0.11 eV on average (at worst 0.75 too low).", "doubts": ["Some of these results are doubtful; see the notes after them."], "barrier_eV": 0.49, "notes_on_the_results": {"doubts": ["The lowest form's or the saddle's largest moves, in the smaller cell and then in HSE06, add up to over 0.8 Å, so HSE06's value is less sure. That was in the earlier runs, in which HSE06 also relaxed the structures."]}}, {"method": "HSE06", "program": "dft", "how": "r²SCAN's value, plus the change from r²SCAN to HSE06 in self-consistent single points, in 64 sites at 520 eV with 2×2×2 k-points.", "known_error": "It missed 20 measured barriers in covalent semiconductors by 0.14 eV on average (at worst 0.76 too low).", "barrier_eV": 0.54}, {"method": "RPA+ on r²SCAN's orbitals", "program": "dft", "how": "r²SCAN's value, plus the change from r²SCAN to exact exchange with random-phase correlation and a local short-range correction, evaluated once on r²SCAN's orbitals. That is for the whole cell of 64 sites at 500 eV, without the cores' correlation, at the one k-point (½, ½, 0).", "known_error": "It missed 19 measured barriers in covalent semiconductors by 0.11 eV on average (at worst 0.78 too low). Another k-point moved its change by up to 0.24 eV in a test with a small gap, and by 0.03 or less in four others.", "barrier_eV": 0.53, "each_run_with_its_scf": ["39.9 minutes on 32 vCPUs, with 27 GiB", "36.1 minutes on 32 vCPUs, with 27 GiB"]}, {"method": "RPA+ on HSE06's orbitals", "program": "dft", "how": "HSE06's value, plus the change from HSE06 to exact exchange with random-phase correlation and a local short-range correction, evaluated once on HSE06's orbitals. That is for the whole cell of 64 sites at 500 eV, without the cores' correlation, at the one k-point (½, ½, 0).", "known_error": "It missed 20 measured barriers in covalent semiconductors by 0.11 eV on average (at worst 0.77 too low). Other k-points moved its change by up to 0.05 eV in five hops in Si and Ge.", "doubts": ["Some of these results are doubtful; see the notes after them."], "barrier_eV": 0.52, "each_run_with_its_scf": ["74.2 minutes on 60 vCPUs, with 49 GiB", "25.8 minutes on 60 vCPUs, with 48 GiB"], "notes_on_the_results": {"doubts": ["The program warned of gap_may_close, as given below."]}}, {"method": "CCSD(T) embedded in RPA+", "program": "dft", "how": "The value in RPA+ on HSE06's orbitals, plus the change when coupled cluster with singles, doubles and perturbative triples replaces it for 66 electrons on and around 1 Cl, 1 As, 2 Ga and 2 In, in the same cell and at the same k-point. It keeps about 8 to 11 virtual natural orbitals for each occupied one, with an MP2 correction for more. The rest of the crystal stays in RPA+.", "known_error": "It missed 20 measured barriers in covalent semiconductors by 0.11 eV on average (at worst 0.73 too low). A larger region or more virtual orbitals moved it by up to 0.03 eV in five simple closed-shell hops.", "doubts": ["Some of these results are doubtful; see the notes after them."], "barrier_eV": 0.53, "each_run_with_its_scf_and_rpa": ["134.0 minutes on 60 vCPUs, with 53 GiB", "120.3 minutes on 60 vCPUs, with 52 GiB"], "notes_on_the_results": {"doubts": ["The program warned of gap_may_close, as given below."]}}], "warnings_in_those_runs": {"gap_may_close": "In an SCF for embedding: The band gap may be spurious or overestimated because this calculation uses exact exchange with too few k-points.", "correlation_precision": "With these settings, the correlated method runs partly below double precision."}, "structures": {"about": "r²SCAN's places in the smaller cell, in Å, of the atoms near the change, at the minimum and then at the saddle, where like atoms are paired by nearness. The saddle needn't lie beside the minimum, so the arrows needn't show a single hop, and an atom's periodic image may be nearer to the guest than the place that is shown. A star marks CCSD(T)'s region.", "unit_cell_ang": [[4.153, 0.0, 0.0], [0.0, 4.153, 0.0], [0.0, 0.0, 5.924]], "supercell_ang": [[0.0, 0.0, 11.847], [8.305, 8.305, 5.924], [-8.305, 8.305, -5.924]], "atoms": ["Cl* 0.00 0.00 0.00 → 0.90 0.94 -0.69", "As* -2.77 0.00 -1.10 → -1.58 -0.06 0.08", "Ga* 1.50 0.00 1.61 → 1.48 0.05 1.38", "Ga* -3.48 0.00 1.19 → -3.57 -0.11 1.28", "In* -1.34 -2.06 -1.79 → -1.29 -1.96 -1.62", "In* -1.34 2.05 -1.79 → -1.39 1.95 -1.66", "In 2.92 2.01 -1.71 → 3.02 2.07 -1.75", "As 3.27 0.00 -0.05 → 3.52 -0.04 -0.02", "As 0.83 2.05 -3.29 → 0.82 2.20 -3.38", "As -5.66 0.00 0.01 → -5.51 0.00 -0.14", "In -5.32 -1.99 -1.69 → -5.35 -2.07 -1.74", "In -5.32 1.99 -1.69 → -5.38 2.10 -1.69", "As -3.37 -2.21 -3.47 → -3.27 -2.10 -3.33", "As -3.37 2.20 -3.47 → -3.35 2.07 -3.37"]}, "run_times": ["r²SCAN single point, in the DFT code, 2 runs (65 atoms): 32 to 35 s each on 16 vCPUs (AMD EPYC).", "HSE06 single point, in the DFT code, 2 runs (65 atoms): 209 to 213 s each on 16 vCPUs (AMD EPYC).", "RPA+ single point on r²SCAN's orbitals, in the DFT code, 2 runs (65 atoms): 2,167 to 2,397 s each on 32 vCPUs (AMD EPYC).", "RPA+ single point on HSE06's orbitals, in the DFT code, with no result, 2 runs (65 atoms): 1,038 to 1,278 s each on 32 vCPUs (AMD EPYC).", "RPA+ single point on HSE06's orbitals, in the DFT code, 2 runs (65 atoms): 1,549 to 4,455 s each on 60 vCPUs (AMD EPYC, Intel Xeon).", "CCSD(T) within RPA+ single point on HSE06's orbitals, in the DFT code, with no result, 2 runs (65 atoms): 1,018 to 1,299 s each on 32 vCPUs (AMD EPYC).", "CCSD(T) within RPA+ single point on HSE06's orbitals, in the DFT code, 2 runs (65 atoms): 7,221 to 8,042 s each on 60 vCPUs (Intel Xeon)."]}